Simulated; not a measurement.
{"series": "Wet etching by H₃O⁺ (hydrolysis), with 1 further water molecule: Si(OH)₃ bound to N", "what_changes": "the group that leaves", "about": "These values are gathered from the members' own records, and the series may have further members that aren't given here. A pair of members is compared in the methods that have both. The methods disagree on it if two put it in opposite orders, each by more than any stated margin, and it's otherwise too close to tell if one is within that margin. Signs are counted likewise. A percentage is null where the mean size is within the margin. Agreement between methods doesn't show that they're right.", "quantities": [{"quantity": "the free-energy barrier at 25 °C, in kJ/mol, as the largest rise from the separate reactants, their complex or an intermediate", "methods_and_checks": ["Each cluster is a free molecule, whose name gives the bond that breaks after a dash, or as atoms 1 and 2 of its SMILES, and one step's rate isn't a film's etch rate. The functionals' values are def2-TZVPD single points by PySCF 2.15.1, in SMD water unless another continuum is named, on B3LYP-D4's structures, which a learned potential proposed, and with B3LYP-D4's vibrations. Any CCSD(T) is Psi4 1.11's DLPNO, with MP2's correction to the basis limit and ωB97M-V's solvation. The separate reactants are the cluster alone, and the etchant with its waters, each at 1 mol/L but for water, which is pure. Every method's barrier is along the path whose top is the lowest found by ωB97M-V, though it may start from a minimum beside that path, and every method's highest free energy is on that same path, which needn't be the lowest by the other methods. These calculations missed their check against measurements. ωB97M-V's barriers are 13 kJ/mol (17%) off on average for molecules in water, and order 49 of 53 clearly different pairs rightly, but its differences are about as far off as the measured ones are large. Against films' etch rates it's 27 kJ/mol (30%) off for Si, Ge and their compounds, and 44 (54%) too low for metals' oxides. It orders only 24 of 35 clear pairs of films rightly, and wrongly makes nitride faster than silica in dilute HF, and Ge slower than Si in H₂O₂.", "The continuum alone hydrates a small ion too weakly, so with few waters the separate reactants lie too high, by tens of kJ/mol where there are none, and the levels above them are too low. The barrier can still be much higher, with so little water to carry a proton or hydrate the group that leaves.", "Water's own path also runs in such a bath, so a barrier above water's doesn't mean that this etchant slows the step."], "members": [{"member": "Si(OH)₃–NH₂", "note": "Associative.", "ωB97M-V": 36.1, "PBE0-D3(BJ)": 41.2, "r²SCAN-D4": 36.0, "LC-ωPBE-D3(BJ)": 41.0, "CCSD(T)": 39.6, "ωB97M-V in C-PCM": 44.7}, {"member": "Si(OH)₃–NHSiH₃", "note": "Associative.", "ωB97M-V": 23.8, "PBE0-D3(BJ)": 25.0, "r²SCAN-D4": 21.5, "LC-ωPBE-D3(BJ)": 26.3, "CCSD(T)": 26.6, "ωB97M-V in C-PCM": 19.7}], "agreement": {"margin": 4.0, "all methods": {"on_each_member's_sign": {"agree": 2, "disagree": 0}, "on_each_pair's_order": {"agree": 1, "disagree": 0}}, "PBE0-D3(BJ) against ωB97M-V": {"on_each_member's_sign": {"agree": 2, "disagree": 0}, "on_each_pair's_order": {"agree": 1, "disagree": 0}, "mean_difference": 3.15, "mean_absolute_difference_as_percent_of_the_mean_size": 10.5, "mean_absolute_difference_in_changes_between_members_as_percent_of_their_mean_size": 31.7}, "r²SCAN-D4 against ωB97M-V": {"on_each_member's_sign": {"agree": 2, "disagree": 0}, "on_each_pair's_order": {"agree": 1, "disagree": 0}, "mean_difference": -1.2, "mean_absolute_difference_as_percent_of_the_mean_size": 4.0, "mean_absolute_difference_in_changes_between_members_as_percent_of_their_mean_size": 17.9}, "LC-ωPBE-D3(BJ) against ωB97M-V": {"on_each_member's_sign": {"agree": 2, "disagree": 0}, "on_each_pair's_order": {"agree": 1, "disagree": 0}, "mean_difference": 3.7, "mean_absolute_difference_as_percent_of_the_mean_size": 12.4, "mean_absolute_difference_in_changes_between_members_as_percent_of_their_mean_size": 19.5}, "CCSD(T) against ωB97M-V": {"on_each_member's_sign": {"agree": 2, "disagree": 0}, "on_each_pair's_order": {"agree": 1, "disagree": 0}, "mean_difference": 3.15, "mean_absolute_difference_as_percent_of_the_mean_size": 10.5, "mean_absolute_difference_in_changes_between_members_as_percent_of_their_mean_size": 5.7}, "ωB97M-V in C-PCM against ωB97M-V": {"on_each_member's_sign": {"agree": 2, "disagree": 0}, "on_each_pair's_order": {"agree": 1, "disagree": 0}, "mean_difference": 2.25, "mean_absolute_difference_as_percent_of_the_mean_size": 21.2, "mean_absolute_difference_in_changes_between_members_as_percent_of_their_mean_size": 103.3}}}, {"quantity": "the path's highest free energy above the separate reactants at 25 °C, in kJ/mol", "methods_and_checks": ["Each cluster is a free molecule, whose name gives the bond that breaks after a dash, or as atoms 1 and 2 of its SMILES, and one step's rate isn't a film's etch rate. The functionals' values are def2-TZVPD single points by PySCF 2.15.1, in SMD water unless another continuum is named, on B3LYP-D4's structures, which a learned potential proposed, and with B3LYP-D4's vibrations. Any CCSD(T) is Psi4 1.11's DLPNO, with MP2's correction to the basis limit and ωB97M-V's solvation. The separate reactants are the cluster alone, and the etchant with its waters, each at 1 mol/L but for water, which is pure. Every method's barrier is along the path whose top is the lowest found by ωB97M-V, though it may start from a minimum beside that path, and every method's highest free energy is on that same path, which needn't be the lowest by the other methods. These calculations missed their check against measurements. ωB97M-V's barriers are 13 kJ/mol (17%) off on average for molecules in water, and order 49 of 53 clearly different pairs rightly, but its differences are about as far off as the measured ones are large. Against films' etch rates it's 27 kJ/mol (30%) off for Si, Ge and their compounds, and 44 (54%) too low for metals' oxides. It orders only 24 of 35 clear pairs of films rightly, and wrongly makes nitride faster than silica in dilute HF, and Ge slower than Si in H₂O₂.", "The continuum alone hydrates a small ion too weakly, so with few waters the separate reactants lie too high, by tens of kJ/mol where there are none, and the levels above them are too low. The barrier can still be much higher, with so little water to carry a proton or hydrate the group that leaves.", "Water's own path also runs in such a bath, so a barrier above water's doesn't mean that this etchant slows the step."], "members": [{"member": "Si(OH)₃–NH₂", "ωB97M-V": 6.3, "PBE0-D3(BJ)": 9.3, "r²SCAN-D4": 5.8, "LC-ωPBE-D3(BJ)": 11.2, "CCSD(T)": 6.5, "ωB97M-V in C-PCM": 1.5}, {"member": "Si(OH)₃–NHSiH₃", "ωB97M-V": 23.8, "PBE0-D3(BJ)": 25.0, "r²SCAN-D4": 21.5, "LC-ωPBE-D3(BJ)": 26.3, "CCSD(T)": 26.6, "ωB97M-V in C-PCM": 15.4}], "agreement": {"margin": 4.0, "all methods": {"on_each_member's_sign": {"agree": 1, "disagree": 0, "too_close_to_tell": 1}, "on_each_pair's_order": {"agree": 1, "disagree": 0}}, "PBE0-D3(BJ) against ωB97M-V": {"on_each_member's_sign": {"agree": 2, "disagree": 0}, "on_each_pair's_order": {"agree": 1, "disagree": 0}, "mean_difference": 2.1, "mean_absolute_difference_as_percent_of_the_mean_size": 14.0, "mean_absolute_difference_in_changes_between_members_as_percent_of_their_mean_size": 10.3}, "r²SCAN-D4 against ωB97M-V": {"on_each_member's_sign": {"agree": 2, "disagree": 0}, "on_each_pair's_order": {"agree": 1, "disagree": 0}, "mean_difference": -1.4, "mean_absolute_difference_as_percent_of_the_mean_size": 9.3, "mean_absolute_difference_in_changes_between_members_as_percent_of_their_mean_size": 10.3}, "LC-ωPBE-D3(BJ) against ωB97M-V": {"on_each_member's_sign": {"agree": 2, "disagree": 0}, "on_each_pair's_order": {"agree": 1, "disagree": 0}, "mean_difference": 3.7, "mean_absolute_difference_as_percent_of_the_mean_size": 24.6, "mean_absolute_difference_in_changes_between_members_as_percent_of_their_mean_size": 13.7}, "CCSD(T) against ωB97M-V": {"on_each_member's_sign": {"agree": 2, "disagree": 0}, "on_each_pair's_order": {"agree": 1, "disagree": 0}, "mean_difference": 1.5, "mean_absolute_difference_as_percent_of_the_mean_size": 10.0, "mean_absolute_difference_in_changes_between_members_as_percent_of_their_mean_size": 14.9}, "ωB97M-V in C-PCM against ωB97M-V": {"on_each_member's_sign": {"agree": 1, "disagree": 0, "too_close_to_tell": 1}, "on_each_pair's_order": {"agree": 1, "disagree": 0}, "mean_difference": -6.6, "mean_absolute_difference_as_percent_of_the_mean_size": 43.9, "mean_absolute_difference_in_changes_between_members_as_percent_of_their_mean_size": 20.6}}}]}